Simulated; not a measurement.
{"series": "Adsorption of InMe3 on monoclinic ZrO₂(001)", "what_changes": "how the surface is ended", "about": "These values are gathered from the members' own records, and the series may have further members that aren't given here. A pair of members is compared in the methods that have both. The methods disagree on it if two put it in opposite orders, each by more than any stated margin, and it's otherwise too close to tell if one is within that margin. Signs are counted likewise. A percentage is null where the mean size is within the margin. Agreement between methods doesn't show that they're right.", "quantities": [{"quantity": "adsorption energy, in eV", "methods_and_checks": ["Plane-wave PAW DFT, with one adsorbate in a periodic slab's cell. A learned potential proposed the poses, r²SCAN+rVV10 relaxed the best, and the other functionals took its lowest structure, which they relaxed again on metals and left as it was elsewhere, so another form may be lower in them. Each value is for the lowest structure found in which the adsorbate stays whole, counted from the clean slab and the free adsorbate, and is negative for binding. A member that reacted in every start, or in effect in its lowest structure, is missing. Reactions weren't searched for and no barrier was calculated, so a member with no remark on a lower product may be only metastable too. Members can also differ in their cell, as each one's coverage shows, and unlike surfaces in their slab's thickness and in how fully they're ended."], "members": [{"member": "bare monoclinic ZrO₂(001)", "note": "0.9 per nm²; C bonded to the surface's Zr at 2.49 Å; counted from a metastable form of the clean slab; its class is unchecked against measurements", "r²SCAN+rVV10": -1.56, "rev-vdW-DF2": -1.17, "RPBE-D3": -1.05, "HSE06-D3": -1.67, "ωB97M-V": -1.57}, {"member": "fluorinated monoclinic ZrO₂(001), with 7.5 bridging F per nm²", "note": "0.9 per nm²; C bonded to the surface's Zr at 2.55 Å; its class is unchecked against measurements", "r²SCAN+rVV10": -1.12, "rev-vdW-DF2": -0.8, "RPBE-D3": -0.68, "HSE06-D3": -1.17, "ωB97M-V": -1.13}, {"member": "hydroxylated monoclinic ZrO₂(001), with 7.5 bridging OH per nm²", "note": "0.9 per nm²; In bonded to the surface's O at 2.29 Å; its class is unchecked against measurements", "r²SCAN+rVV10": -1.18, "rev-vdW-DF2": -0.88, "RPBE-D3": -0.88, "HSE06-D3": -1.26, "ωB97M-V": -1.21}], "agreement": {"margin": 0.05, "all methods": {"on_each_member's_sign": {"agree": 3, "disagree": 0}, "on_each_pair's_order": {"agree": 3, "disagree": 0}}, "rev-vdW-DF2 against r²SCAN+rVV10": {"on_each_member's_sign": {"agree": 3, "disagree": 0}, "on_each_pair's_order": {"agree": 3, "disagree": 0}, "mean_difference": 0.337, "mean_absolute_difference_as_percent_of_the_mean_size": 26.2, "mean_absolute_difference_in_changes_between_members_as_percent_of_their_mean_size": 20.5}, "RPBE-D3 against r²SCAN+rVV10": {"on_each_member's_sign": {"agree": 3, "disagree": 0}, "on_each_pair's_order": {"agree": 3, "disagree": 0}, "mean_difference": 0.417, "mean_absolute_difference_as_percent_of_the_mean_size": 32.4, "mean_absolute_difference_in_changes_between_members_as_percent_of_their_mean_size": 47.7}, "HSE06-D3 against r²SCAN+rVV10": {"on_each_member's_sign": {"agree": 3, "disagree": 0}, "on_each_pair's_order": {"agree": 3, "disagree": 0}, "mean_difference": -0.08, "mean_absolute_difference_as_percent_of_the_mean_size": 6.2, "mean_absolute_difference_in_changes_between_members_as_percent_of_their_mean_size": 13.6}, "ωB97M-V against r²SCAN+rVV10": {"on_each_member's_sign": {"agree": 3, "disagree": 0}, "on_each_pair's_order": {"agree": 3, "disagree": 0}, "mean_difference": -0.0167, "mean_absolute_difference_as_percent_of_the_mean_size": 1.3, "mean_absolute_difference_in_changes_between_members_as_percent_of_their_mean_size": 4.5}}}]}